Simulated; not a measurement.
{"formula": "Cs2SnTe3O12", "space_group": "R-3m", "property": "effective masses", "method": {"name": "r²SCAN without spin–orbit coupling or phonons, as the bare bands' conductivity masses, averaged over each edge's carriers at 300 K", "program": "The DFT code and BoltzTraP2 26.3.1", "known_error": "We have no test on bands as narrow as its holes', whose masses depend strongly on the functional, and whose real carriers often hop as small polarons, while in our tests the electrons' masses of 12 semiconductors were 8% off HSE06's."}, "notes": ["A carrier's mass is the harmonic mean over directions.", "The distance to the next band is the least at one k-point, among the states within 0.1 eV of the edge.", "Coordinates of k are in the reciprocal axes of the conventional cell.", "The remaining notes are on the crystal's structure and ground state.", "The gap of an oxide of Zn, Cd, In or tetravalent Sn in r²SCAN is often half the real one."], "structure": {"cell": {"a": 7.264, "c": 17.749}, "sites": [["Cs", "6c", 0, 0, 0.3751], ["Sn", "3a", 0, 0, 0], ["Te", "9d", 0.5, 0, 0.5], ["O", "18h", 0.1301, 0.8699, 0.1877], ["O", "18h", 0.1363, 0.8637, 0.9369]], "relaxed_in": "r²SCAN", "starting_structure": "a guess, made by putting other elements into another crystal's structure, and relaxing or resizing it with learned potentials"}, "values": {"electron_mass_mₑ": 0.31, "electron_masses_by_direction_mₑ": {"in the ab plane": 0.31, "along c": 0.29}, "electron_density_of_states_mass_mₑ": 0.3, "effective_density_of_conduction_states_at_300_K_per_cm3": 4.1e+18, "conduction_bottom_at": "Γ", "distance_to_the_next_conduction_band_eV": 4.26, "hole_mass_mₑ": 3.5, "hole_masses_by_direction_mₑ": {"in the ab plane": 4.7, "along c": 2.3}, "hole_density_of_states_mass_mₑ": 9.4, "effective_density_of_valence_states_at_300_K_per_cm3": 7.2e+20, "valence_top_at": "near k = (0.28, 0, 1.28)", "distance_to_the_next_valence_band_eV": 0.0}, "ground_state": {"method": "r²SCAN", "program": "dft", "energy_above_hull_meV_per_atom": 0, "magnetic_order": "none"}, "run_times": {"this_property": ["r²SCAN single point with band energies (18 atoms, 50 k-points, bands at 32 k-points): 26 s on 4 vCPUs (Intel Xeon).", "r²SCAN single point with band energies, 5 runs (18 atoms, 50 k-points): from 6 s (bands at 55 k-points) to 29 s (bands at 320 k-points) on 16 vCPUs, summing to 86 s.", "BoltzTraP2, band interpolation and Boltzmann transport (18 atoms, 5 bands, 503 irreducible k-points): 15 s on 4 vCPUs (AMD EPYC).", "Together these used 26 vCPU-minutes."]}}